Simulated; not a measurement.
{"formula": "RbGd(NH2)4", "space_group": "C2/c", "property": "magnetic ground state among collinear orders", "method": {"name": "r²SCAN", "program": "dft", "known_error": "On compounds whose moments are Gd's in our tests, it told rightly whether a magnet has a net moment or is an antiferromagnet in 74 of 88, and gave a net moment to 14 of the 68 antiferromagnets. Its competing phases and elements may have used any of our builds. Put on one zero, their energies agreed within 0.13 meV per atom in nine of ten, but about one magnetic run in fifty ended in another state."}, "notes": ["The moments are spins alone, and a site's is that within a sphere whose radius is about 0.4 of its atom's shortest bond.", "The gap in r²SCAN is typically 20 to 30% too narrow, by our tests."], "caution": "Some of these results are doubtful; see the notes after them.", "values": {"magnetic_order": "antiferromagnetic", "kind_of_order_is_decided_in_this_method": true, "net_moment_μB_per_formula_unit": 0.0, "site_moments_μB": {"Gd": [6.89, -6.89]}, "list_of_orders": [{"order": "spins opposed in all of the Gd–Gd pairs at 3.75 Å, none at 6.94 Å and half at 7.24 Å", "energy_meV_per_magnetic_atom": -1.3}, {"order": "the ground state's order (spins opposed in all of the Gd–Gd pairs at 3.75 Å, all at 6.94 Å and all at 7.24 Å)", "energy_meV_per_magnetic_atom": -1.3}, {"order": "spins opposed in all of the Gd–Gd pairs at 3.75 Å, all at 6.94 Å and none at 7.24 Å", "energy_meV_per_magnetic_atom": -1.3}, {"order": "spins opposed in half of the Gd–Gd pairs at 3.75 Å, half at 6.94 Å and none at 7.24 Å", "energy_meV_per_magnetic_atom": -0.6}, {"order": "parallel spins", "energy_meV_per_magnetic_atom": 0}]}, "structure": {"cell": {"a": 7.322, "b": 17.286, "c": 5.907, "beta": 116.94}, "sites": [["Rb", "4e", 0, 0.1925, 0.25], ["Gd", "4e", 0, 0.433, 0.25], ["N", "8f", 0.207, 0.4565, 0.6999], ["N", "8f", 0.2086, 0.3377, 0.1868], ["H", "8f", 0.1494, 0.0206, 0.2286], ["H", "8f", 0.1485, 0.1462, 0.7841], ["H", "8f", 0.1532, 0.3086, 0.0183], ["H", "8f", 0.2087, 0.4214, 0.8399]], "relaxed_in": "r²SCAN", "starting_structure": "a guess, made by putting other elements into another crystal's structure, and relaxing or resizing it with learned potentials"}, "ground_state": {"method": "r²SCAN", "program": "dft", "energy_above_hull_meV_per_atom": 0}, "notes_on_the_results": {"notes": ["By their coarse meshes of k-points, the list's energies can be several meV off.", "Spins are opposed in all of the Gd–Gd pairs at 3.75 Å. The spins form alternating (001) layers, 2.6 Å apart.", "This is the lowest state found from nine collinear starts. The list's distances and energies, per Gd, are from rougher runs with fewer k-points, on the structure relaxed from parallel spins. With the full k-points, and relaxed only where that promised a gain, this state lies 1.3 meV per Gd below parallel spins. Relaxing this order promised next to no gain, so its structure is the one to which the parallel start relaxed. The list leaves out further states, from −0.6 up."]}}